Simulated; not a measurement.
{"material": "I4₁/amd Mo₂N(001) on R3m Sb₂TeSe₂(0001)", "family": "metals on semiconductors and insulators", "design": {"substrate": "Sb2TeSe2", "film": "Mo2N", "fit": 1}, "method": "One abrupt interface between two stoichiometric slabs in vacuum, at 0 K, with the film strained to the substrate. Indices are on the axes of each space group's standard setting. Each crystal was relaxed beforehand in r²SCAN+rVV10 in VASP. The learned potential PET-MAD ranked its faces and endings, and with D3 chose the arrangement, and but for magnetic metals and some other magnets set the film's thinning and inner displacements and each slab's far face, which DFT holds as they are. r²SCAN+rVV10 in our DFT code (PAW, 480 eV, dipole correction) relaxed up to 6 Å on each side of the interface, and the same atoms of each slab alone, for up to three pairs of endings. The values are those of the pair with the highest work of separation less the cost of its two cuts, which is the potential's less what the bare slabs gain in DFT. Band edges are those of the unstrained bulk crystals in HSE06, plus any spin–orbit shift, lined up by the atoms' potentials in each slab's middle, and followed to the interface along any field there. The spin–orbit shifts of Sb₂TeSe₂ are HSE06's own, on that build. They're how far the whole zone's edges move, against the mean potential, when the coupling is turned on. A bare slab's levels follow its field only until a band edge reaches the Fermi level, but the dipole follows it all the way, as the joined cell's levels do.", "check_against_measurements": {"summary": "The barriers were compared with published measurements on 249 pairs, whatever face was measured and with a pair's two barriers related by its measured gap, and were 0.45 eV off for electrons and 0.53 for holes (root mean square), with the largest misses on wide gaps. Their differences between two substrates under one metal beat predicting none, though for electrons only narrowly without the gaps of over 5 eV, but those between two metals on one substrate didn't: they were 0.44 eV off against 0.38, though 70% of those measured at 0.2 eV or more had the right sign. The works were compared with those of 62 pairs, mostly from liquid drops on ceramics or glass and then raised by 28% (the median by which the solid metals' calculated surface energies exceed their liquids' measured surface tensions), and were 0.76 J/m² too high on average, most of all on nitrides, SiC and diamond, and their differences were worse than predicting none (1.04 against 0.54 J/m²). The dipole is unchecked. Where two metals' barriers were calculated to differ by 0.65 eV or more, the measured difference was typically a third of that, so a ranking of metals is the calculation's, and may not hold in real contacts. The 25 electron barriers that were calculated at 0.6 eV or less, with 1.5 eV or more for holes, were 0.5 eV too low on average. About a fifth of the library was added after this comparison: most of its magnets, ordered alloys and semimetals, every crystal of over 24 atoms, and those with Pr, Nd or a noble gas. Eleven electron barriers with those metals, seven of them Cr's, were then 0.77 eV off, or 0.43 without Cr on BN, which was 2.2 eV too low. Three more were stopped unfinished.", "properties": {"electron barrier": {"bar": "missed, with an error in a change of substrate of 0.63 eV, against a bar of 0.40 and 1.31 for predicting no change", "least_change_taken_as_resolved": "0.65 eV"}, "hole barrier": {"bar": "missed, with an error in a change of substrate of 0.80 eV, against a bar of 0.40 and 1.71 for predicting no change", "least_change_taken_as_resolved": "0.8 eV"}}, "failed": {"a barrier's change between two metals on one substrate": "an error of 0.44 eV, against a bar of 0.40 and 0.38 for predicting no change", "work of separation": "an error in a change of 1.04 J/m², against a bar of 0.45 and 0.54 for predicting no change"}}, "known_limit": "Against measurements of liquid metals on crystals with a gap, this method's works of separation did worse than predicting no change. They are those of ideal, clean faces, and can be many times the measured ones, above all on diamond, SiC and nitrides. Our DFT code often warns that a k-mesh, which is shifted off Γ, lacks the crystal's symmetry. For 107 bulk crystals with that warning, the HSE06 gaps were within 0.1 eV of VASP's. Its effect on the slabs is untested.", "warnings": ["Nothing tests how far the two crystals would react in time, or whether this interface could be grown. Other faces, endings or oxygen contents can give very different values."], "caution": "Some of these results are doubtful; see the notes after them.", "substrate": {"formula": "Sb2TeSe2", "space_group": "R3m", "lattice_lengths_A": [4.113, 4.113, 29.757], "face": "(0001)", "cells_in_the_ending": 1, "outer_planes_before_relaxing": "Te, Sb at 1.8 Å", "on_the_relaxed_bare_face": "each element's outermost atom lies at a depth of 0.0 Å for Te, 1.8 Å for Sb and 3.6 Å for Se", "hse06_gap_eV": 0.33, "r2scan_rvv10_gap_without_spin_orbit_coupling_eV": 0.57, "spin_orbit_coupling_included": true, "bare_ionisation_energy_eV": null, "bare_electron_affinity_eV": null}, "film": {"formula": "Mo2N", "space_group": "I4_1/amd", "lattice_lengths_A": [4.255, 4.255, 7.913], "face": "(001)", "cells_in_the_ending": 1, "outer_planes_before_relaxing": "Mo₂N, Mo₂N at 2.1 Å", "on_the_relaxed_bare_face": "each element's outermost atom lies at a depth of 0.0 Å for N and 0.3 Å for Mo", "note": "The lattice lengths are the unstrained crystal's, and the bare levels the strained film's.", "bare_work_function_eV": 3.93}, "fit": "5 cells of Mo₂N(001) on 6 of Sb₂TeSe₂(0001), with [100] along [1-210], in 87.9 Å² and 180 atoms; the film is strained by +0.5% and −3.3% in the plane and +3.4% along its normal", "values": {"electron_barrier_eV": 0.22, "hole_barrier_eV": 0.12, "work_of_separation_J_per_m2": 1.44, "shortest_distance_across_A": 2.83, "interface_dipole_eV": -0.91}, "standard_errors": {}, "definitions": {"electron_barrier_eV": "The substrate's conduction edge less the Fermi level.", "hole_barrier_eV": "The Fermi level less the substrate's valence edge.", "work_of_separation_J_per_m2": "The energy to part the interface into two relaxed slabs, with the film still strained.", "shortest_distance_across_A": "The shortest distance between an atom of the substrate and one of the film.", "interface_dipole_eV": "How far joining raises the film's levels against the substrate's, from where a common vacuum level puts them."}, "search": ["the learned potential PET-MAD, with D3's dispersion, relaxed 32 placings, and has a work of separation of 1.39 J/m² for this one", "Sb₂TeSe₂ ends, before relaxing and in one cell of its face, in Te, Sb at 1.8 Å", "Mo₂N ends, before relaxing and in one cell of its face, in Mo₂N, Mo₂N at 2.1 Å"], "other_endings": [], "bonding": "shortest distance across 2.83 Å (Mo–Te, the film's atom first); contacts within 1.17 times their covalent radii and 0.7 Å of both atoms' shortest: Mo–Te 15.9 per nm² at 2.83–2.96 Å", "structure": {"cell_A": [[4.113, 0.0, 0.0], [0.0, 21.374, 0.0], [0.0, 0.0, 53.76]], "symbols": "Se Sb Se Sb Te Se Sb Se Sb Te Se Sb Se Sb Te Se Sb Se Sb Te Se Sb Se Sb Te Se Sb Se Sb Te Se Sb Se Sb Te Se Sb Se Sb Te Se Sb Se Sb Te Se Sb Se Sb Te Se Sb Se Sb Te Se Sb Se Sb Te Se Sb Se Sb Te Se Sb Se Sb Te Se Sb Se Sb Te Se Sb Se Sb Te Se Sb Se Sb Te Se Sb Se Sb Te Mo N Mo Mo N Mo Mo N Mo Mo N Mo Mo N Mo Mo N Mo Mo N Mo Mo N Mo Mo N Mo Mo N Mo Mo N Mo Mo N Mo Mo N Mo Mo N Mo Mo N Mo Mo N Mo Mo N Mo Mo N Mo Mo N Mo Mo N Mo Mo N Mo Mo N Mo Mo N Mo Mo N Mo Mo N Mo Mo N Mo Mo N Mo Mo N Mo Mo N Mo Mo N Mo", "substrate_atoms": 90, "positions_from_the_learned_potential_A": [[0.01, 2.37, 6.73], [2.06, 3.56, 8.22], [2.06, 1.19, 10.05], [0.0, 2.37, 11.9], [0.0, 0.0, 13.67], [2.06, 1.19, 16.66], [4.11, 2.37, 18.17], [0.0, 0.0, 19.97], [2.06, 1.19, 21.82], [0.0, 2.37, 23.59], [0.0, 0.0, 26.58], [2.06, 1.19, 28.08], [0.02, 2.39, 29.77], [4.11, 21.09, 32.12], [2.05, 0.66, 33.99], [2.06, 5.94, 6.73], [0.0, 7.12, 8.22], [0.01, 4.75, 10.05], [2.06, 5.94, 11.9], [2.06, 3.56, 13.67], [0.0, 4.75, 16.66], [2.06, 5.94, 18.17], [2.06, 3.56, 19.97], [0.0, 4.75, 21.82], [2.06, 5.94, 23.59], [2.06, 3.56, 26.58], [4.11, 4.75, 28.08], [2.06, 5.94, 29.81], [3.12, 4.65, 32.04], [4.1, 4.13, 34.89], [0.01, 9.5, 6.73], [2.06, 10.69, 8.22], [2.06, 8.31, 10.05], [0.0, 9.5, 11.9], [0.0, 7.12, 13.67], [2.06, 8.31, 16.66], [4.11, 9.5, 18.17], [0.0, 7.12, 19.97], [2.06, 8.31, 21.82], [0.0, 9.5, 23.59], [0.0, 7.12, 26.58], [2.06, 8.31, 28.08], [4.09, 9.58, 29.83], [1.03, 6.71, 32.17], [4.07, 8.37, 34.86], [2.06, 13.06, 6.73], [0.0, 14.25, 8.22], [0.01, 11.88, 10.05], [2.06, 13.06, 11.9], [2.06, 10.69, 13.67], [0.0, 11.87, 16.66], [2.06, 13.06, 18.17], [2.06, 10.69, 19.97], [0.0, 11.87, 21.82], [2.06, 13.06, 23.59], [2.06, 10.69, 26.58], [4.11, 11.87, 28.08], [2.05, 13.07, 29.73], [3.94, 10.9, 32.2], [4.1, 12.53, 34.91], [0.01, 16.62, 6.73], [2.06, 17.81, 8.22], [2.06, 15.44, 10.05], [0.0, 16.62, 11.9], [0.0, 14.25, 13.67], [2.06, 15.44, 16.66], [4.11, 16.62, 18.17], [0.0, 14.25, 19.97], [2.06, 15.44, 21.82], [0.0, 16.62, 23.59], [0.0, 14.25, 26.58], [2.06, 15.44, 28.08], [4.11, 16.62, 29.95], [4.09, 13.8, 31.56], [2.04, 15.14, 33.34], [2.06, 20.19, 6.73], [0.0, 21.37, 8.22], [0.01, 19.0, 10.05], [2.06, 20.19, 11.9], [2.06, 17.81, 13.67], [0.0, 19.0, 16.66], [2.06, 20.19, 18.17], [2.06, 17.81, 19.97], [0.0, 19.0, 21.82], [2.06, 20.19, 23.59], [2.06, 17.81, 26.58], [4.11, 19.0, 28.08], [2.06, 20.17, 29.96], [2.05, 17.54, 31.78], [4.11, 18.62, 33.76], [2.02, 6.26, 46.7], [4.08, 6.26, 47.03], [4.11, 4.13, 46.69], [2.03, 8.4, 44.93], [2.03, 6.26, 44.69], [4.08, 6.26, 44.82], [4.09, 8.41, 42.94], [2.03, 8.4, 42.77], [2.04, 6.26, 42.61], [4.09, 6.26, 40.97], [4.08, 8.4, 40.84], [2.03, 4.09, 40.69], [2.02, 6.25, 38.7], [4.08, 6.23, 38.89], [4.08, 4.11, 38.72], [2.03, 8.39, 36.82], [2.03, 6.24, 36.63], [4.09, 6.28, 36.82], [2.02, 1.99, 46.7], [4.08, 1.98, 47.03], [4.11, 21.23, 46.69], [2.03, 4.12, 44.93], [2.03, 1.99, 44.69], [4.08, 1.98, 44.82], [4.09, 4.13, 42.94], [2.03, 4.12, 42.77], [2.04, 1.99, 42.61], [4.09, 1.98, 40.97], [4.09, 4.13, 40.84], [2.03, 21.18, 40.68], [2.03, 2.01, 38.74], [4.08, 1.93, 38.9], [4.09, 21.19, 38.56], [2.05, 4.1, 36.81], [2.03, 1.94, 36.66], [4.08, 2.15, 36.86], [2.02, 19.09, 46.7], [4.08, 19.08, 47.03], [4.11, 16.95, 46.69], [2.03, 21.22, 44.93], [2.03, 19.09, 44.69], [4.08, 19.08, 44.82], [4.09, 21.23, 42.94], [2.03, 21.22, 42.77], [2.04, 19.08, 42.61], [4.09, 19.08, 40.93], [4.08, 21.22, 40.77], [2.03, 16.94, 40.69], [2.03, 19.08, 38.65], [4.08, 19.07, 38.82], [4.09, 16.93, 38.58], [2.04, 21.23, 36.79], [2.04, 19.11, 36.51], [4.09, 18.93, 36.74], [2.02, 14.81, 46.7], [4.08, 14.81, 47.03], [4.11, 12.68, 46.69], [2.03, 16.95, 44.93], [2.03, 14.81, 44.69], [4.08, 14.81, 44.82], [4.09, 16.96, 42.94], [2.03, 16.95, 42.77], [2.04, 14.81, 42.61], [4.09, 14.81, 40.96], [4.08, 16.95, 40.77], [2.03, 12.67, 40.69], [2.03, 14.81, 38.7], [4.08, 14.83, 38.88], [4.09, 12.65, 38.72], [2.04, 16.95, 36.79], [2.04, 14.87, 36.6], [4.09, 14.61, 36.83], [2.02, 10.54, 46.7], [4.08, 10.53, 47.03], [4.11, 8.4, 46.69], [2.03, 12.67, 44.93], [2.03, 10.54, 44.69], [4.08, 10.53, 44.82], [4.09, 12.68, 42.94], [2.03, 12.67, 42.77], [2.04, 10.53, 42.61], [4.09, 10.53, 40.98], [4.08, 12.67, 40.84], [2.03, 8.38, 40.69], [2.03, 10.54, 38.72], [4.08, 10.53, 38.9], [4.09, 8.38, 38.72], [2.04, 12.69, 36.81], [2.03, 10.54, 36.66], [4.09, 10.45, 36.84]], "relaxed_positions_A": [[0.01, 2.37, 6.73], [2.06, 3.56, 8.22], [2.06, 1.19, 10.05], [0.0, 2.37, 11.9], [0.0, 0.0, 13.67], [2.06, 1.19, 16.66], [4.11, 2.37, 18.17], [0.0, 0.0, 19.97], [2.06, 1.19, 21.82], [0.0, 2.37, 23.59], [0.0, 0.0, 26.58], [2.06, 1.19, 28.08], [0.06, 2.42, 29.79], [4.11, 21.15, 32.14], [2.05, 0.73, 34.01], [2.06, 5.94, 6.73], [0.0, 7.12, 8.22], [0.01, 4.75, 10.05], [2.06, 5.94, 11.9], [2.06, 3.56, 13.67], [0.0, 4.75, 16.66], [2.06, 5.94, 18.17], [2.06, 3.56, 19.97], [0.0, 4.75, 21.82], [2.06, 5.94, 23.59], [2.06, 3.56, 26.58], [4.11, 4.75, 28.08], [2.09, 5.92, 29.81], [3.04, 4.45, 31.96], [4.08, 4.13, 34.89], [0.01, 9.5, 6.73], [2.06, 10.69, 8.22], [2.06, 8.31, 10.05], [0.0, 9.5, 11.9], [0.0, 7.12, 13.67], [2.06, 8.31, 16.66], [4.11, 9.5, 18.17], [0.0, 7.12, 19.97], [2.06, 8.31, 21.82], [0.0, 9.5, 23.59], [0.0, 7.12, 26.58], [2.06, 8.31, 28.08], [4.11, 9.57, 29.9], [0.95, 6.51, 32.16], [4.02, 8.38, 34.86], [2.06, 13.06, 6.73], [0.0, 14.25, 8.22], [0.01, 11.88, 10.05], [2.06, 13.06, 11.9], [2.06, 10.69, 13.67], [0.0, 11.87, 16.66], [2.06, 13.06, 18.17], [2.06, 10.69, 19.97], [0.0, 11.87, 21.82], [2.06, 13.06, 23.59], [2.06, 10.69, 26.58], [4.11, 11.87, 28.08], [2.06, 13.05, 29.75], [4.07, 10.93, 32.19], [4.07, 12.52, 34.93], [0.01, 16.62, 6.73], [2.06, 17.81, 8.22], [2.06, 15.44, 10.05], [0.0, 16.62, 11.9], [0.0, 14.25, 13.67], [2.06, 15.44, 16.66], [4.11, 16.62, 18.17], [0.0, 14.25, 19.97], [2.06, 15.44, 21.82], [0.0, 16.62, 23.59], [0.0, 14.25, 26.58], [2.06, 15.44, 28.08], [4.11, 16.64, 30.0], [4.1, 13.87, 31.56], [2.05, 15.22, 33.36], [2.06, 20.19, 6.73], [0.0, 21.37, 8.22], [0.01, 19.0, 10.05], [2.06, 20.19, 11.9], [2.06, 17.81, 13.67], [0.0, 19.0, 16.66], [2.06, 20.19, 18.17], [2.06, 17.81, 19.97], [0.0, 19.0, 21.82], [2.06, 20.19, 23.59], [2.06, 17.81, 26.58], [4.11, 19.0, 28.08], [2.05, 20.17, 30.0], [2.05, 17.62, 31.74], [4.1, 18.7, 33.77], [2.0, 6.25, 46.72], [4.06, 6.24, 47.06], [4.09, 4.11, 46.71], [2.01, 8.38, 44.96], [2.01, 6.24, 44.72], [4.06, 6.24, 44.84], [4.07, 8.39, 42.96], [2.01, 8.38, 42.8], [2.02, 6.24, 42.63], [4.07, 6.24, 40.97], [4.07, 8.38, 40.86], [2.01, 4.09, 40.71], [2.01, 6.23, 38.74], [4.07, 6.22, 38.88], [4.07, 4.1, 38.71], [2.0, 8.37, 36.87], [2.01, 6.24, 36.7], [4.07, 6.28, 36.82], [2.0, 1.97, 46.72], [4.06, 1.96, 47.06], [4.09, 21.21, 46.71], [2.01, 4.1, 44.96], [2.01, 1.97, 44.72], [4.06, 1.96, 44.84], [4.07, 4.12, 42.96], [2.01, 4.1, 42.8], [2.02, 1.97, 42.63], [4.07, 1.96, 40.99], [4.07, 4.1, 40.83], [2.02, 21.19, 40.69], [2.01, 1.96, 38.77], [4.07, 1.93, 38.91], [4.08, 21.19, 38.57], [2.02, 4.11, 36.87], [2.02, 1.95, 36.72], [4.07, 2.09, 36.86], [2.0, 19.07, 46.72], [4.06, 19.06, 47.06], [4.09, 16.93, 46.71], [2.01, 21.2, 44.96], [2.01, 19.07, 44.72], [4.06, 19.06, 44.84], [4.07, 21.21, 42.96], [2.01, 21.2, 42.8], [2.02, 19.07, 42.63], [4.07, 19.07, 40.97], [4.07, 21.2, 40.79], [2.02, 16.93, 40.69], [2.02, 19.08, 38.68], [4.07, 19.06, 38.86], [4.08, 16.93, 38.58], [2.02, 21.23, 36.81], [2.02, 19.08, 36.58], [4.08, 18.98, 36.72], [2.0, 14.8, 46.72], [4.06, 14.79, 47.06], [4.09, 12.66, 46.71], [2.01, 16.93, 44.96], [2.01, 14.79, 44.72], [4.06, 14.79, 44.84], [4.07, 16.94, 42.96], [2.01, 16.93, 42.8], [2.02, 14.79, 42.63], [4.07, 14.8, 40.98], [4.07, 16.94, 40.79], [2.01, 12.65, 40.7], [2.02, 14.83, 38.74], [4.07, 14.81, 38.89], [4.07, 12.63, 38.71], [2.02, 16.93, 36.84], [2.02, 14.85, 36.66], [4.07, 14.61, 36.84], [2.0, 10.52, 46.72], [4.06, 10.51, 47.06], [4.09, 8.38, 46.71], [2.01, 12.65, 44.96], [2.01, 10.52, 44.72], [4.06, 10.51, 44.84], [4.07, 12.66, 42.96], [2.01, 12.65, 42.8], [2.02, 10.52, 42.63], [4.07, 10.51, 40.99], [4.07, 12.67, 40.84], [2.01, 8.36, 40.7], [2.01, 10.53, 38.77], [4.07, 10.51, 38.91], [4.06, 8.35, 38.75], [2.01, 12.64, 36.88], [2.01, 10.52, 36.73], [4.07, 10.43, 36.85]], "largest_force_eV_per_A": 0.053}, "notes_on_the_results": {"warnings": ["The slab of Sb₂TeSe₂ carries a field, by which its levels are put 0.23 eV lower at the interface than in its middle. The values are less sure for that.", "In the slab of Sb₂TeSe₂, the elements' potentials have shifted from the bulk's by amounts that differ by 0.32 eV, and their mean places its edges.", "Alone, the slab of Sb₂TeSe₂ has states deep in its gap, as a face that isn't fully reconstructed does. Its bare levels, the dipole and the work may therefore be far from a real surface's, and so may the line-up where the crystals hardly bond.", "Spin–orbit coupling may close or invert Sb₂TeSe₂'s gap, so its edges may be out by a few tenths of an eV.", "The joined cell has rearranged, moving an atom of Te in Sb₂TeSe₂ by 2.4 Å, and another search could end elsewhere.", "The comparison with measurements had no search of the whole zone, and took every spin–orbit shift from r²SCAN, so it doesn't test how the edges of Sb₂TeSe₂ are found here."], "why_null": "Values of bare_ionisation_energy_eV and bare_electron_affinity_eV that aren't known to be sound are left out."}, "run_times": ["structure search with the learned potential PET-MAD and D3 (180 atoms): 431 s on 16 vCPUs (AMD EPYC).", "r²SCAN+rVV10 potentials and edges of a bulk crystal in our DFT code (5 atoms): 6 s on 16 vCPUs (AMD EPYC).", "HSE06 band edges of a bulk crystal in our DFT code (5 atoms): 21 s on 16 vCPUs (Intel Xeon).", "r²SCAN+rVV10 relaxation of a slab in our DFT code, 3 runs (90 to 180 atoms): 252 to 1,122 s each on 16 vCPUs (AMD EPYC, Intel Xeon).", "r²SCAN+rVV10 single point of a slab in our DFT code (180 atoms): 316 s on 60 vCPUs (AMD EPYC).", "r²SCAN+rVV10 single point of a slab in our DFT code, 2 runs (90 atoms): 82 to 369 s each on 16 vCPUs (AMD EPYC, Intel Xeon).", "HSE06 band edges of Sb₂TeSe₂, at listed points and over the zone, in our DFT code (5 atoms): 22 s on 16 vCPUs (Intel Xeon).", "HSE06 band edges of Sb₂TeSe₂ over the zone, without and with spin–orbit coupling, each started from r²SCAN, in our DFT code (5 atoms): 251 s on 16 vCPUs (Intel Xeon)."]}